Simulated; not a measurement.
{"property": "energy of slip along a plane", "host": "MoC", "host_structure": "WC-type", "slip": "slip by 1/3[2 -1 -1 0] on (0 1 -1 1)", "series": ["The slip by 1/3[2 -1 -1 0] on (0 1 -1 1) in WC-type crystals", "Slip in WC-type MoC"], "definition": "It's the generalised stacking-fault energy: the excess over the perfect crystal, for each unit of area, as the crystal above a plane slips on that below. Its highest value is the unstable fault energy, and isn't a dislocation's Peierls barrier. On the straight path the atoms and the cell relax only along the normal. Its second half mirrors its first. On the free path they also relax sideways, at right angles to the vector. No atom relaxes along the vector, and the plane keeps its smallest cell, so a lower route may exist. This slip was chosen for its wide gap and short vector, and needn't be one that the crystal uses.", "method": "r²SCAN, with plane waves and PAW, in a leaning periodic cell of 24 atoms with no vacuum, and one slip plane in its 23 Å. The learned potential PET-MAD mapped 121 shifts, up to 1.0 Å to either side of the straight path, in each of 2 gaps between atomic planes, and chose the gap. Its lowest route gave the free path's starts. The plane waves faded out smoothly about a cutoff of 450 eV, with Gaussian smearing of 0.2 eV, and energies are taken to zero width. It was relaxed on 11×8×1 (generalised) k-points, and its energy is on 19×14×2 (generalised). The DFT code's search for lower electronic states ran on each final structure, and included magnetic ones. PBEsol, RPBE and LDA repeated the highest points as single points on r²SCAN's structures, at 390, 390 and 390 eV. The structures were scaled by 0.994 for PBEsol, 1.006 for RPBE and 0.989 for LDA, which brings the pure host to that functional's own volume. There is no spin–orbit coupling, and no vibration or temperature. Neighbours are listed out to 2.68 Å, or to 1.22 times the nearest one's distance if that is more.", "known_errors": "The energy of slip hasn't been checked against measurements. Cells half as long again moved six curves' tops by 0.3% on average. A search on a wider grid, with about four times the points, found no lower unbroken path for any of 20 curves drawn at random.", "geometry_r2SCAN": {"vector_in_the_printed_cells_ang": [-2.912, 0.0, 0.0], "its_length_ang": 2.912, "gap_between_the_atomic_planes_ang": 1.566}, "straight_path": {"highest_energy_mJ_per_m2": {"r2SCAN": 3008, "PBEsol": 3072, "RPBE": 2769, "LDA": 3163}, "agreement": "The methods agree on the sign. They span 394, or 13% of their mean size.", "its_share_of_the_vector": 0.5, "steepest_slope_r2SCAN_GPa": 36.0, "curve_r2SCAN": {"share_of_the_vector": [0.1, 0.2, 0.3, 0.4, 0.5], "energy_mJ_per_m2": [551, 1571, 2409, 2879, 3008], "restoring_stress_GPa": [32.79, 33.58, 22.52, 9.32, 0.0], "expansion_along_the_normal_ang": [0.04, 0.12, 0.2, 0.26, 0.27], "shortest_distance_across_the_plane_ang": ["C–Mo 2.07", "C–Mo 2.06", "C–Mo 2.06", "C–Mo 2.06", "C–Mo 2.07"]}, "at_the_highest_point_r2SCAN": {"on_the_coarser_mesh_mJ_per_m2": 3007, "nearest_inequivalent_atoms": [{"element": "C", "height_ang": -2.72, "neighbours_ang": "3 Mo at 2.197, 2 Mo at 2.206, 1 Mo at 2.211", "bader_charge_e": -1.31}, {"element": "Mo", "height_ang": -1.13, "neighbours_ang": "3 C at 2.175, 2 C at 2.206", "bader_charge_e": 1.35}, {"element": "C", "height_ang": -1.0, "neighbours_ang": "1 Mo at 2.052, 1 Mo at 2.065, 3 Mo at 2.175", "bader_charge_e": -1.31}, {"element": "Mo", "height_ang": 1.0, "neighbours_ang": "1 C at 2.065, 3 C at 2.183, 1 C at 2.207", "bader_charge_e": 1.24}, {"element": "C", "height_ang": 1.23, "neighbours_ang": "3 Mo at 2.183, 2 Mo at 2.224", "bader_charge_e": -1.32}, {"element": "Mo", "height_ang": 2.84, "neighbours_ang": "3 C at 2.202, 1 C at 2.210, 2 C at 2.224", "bader_charge_e": 1.3}], "cell_ang": [[2.911, 0.0, 0.0], [1.456, 3.781, 0.0], [0.0, -1.275, 22.818]], "atoms_ang": ["Mo 2.911 2.099 0.805", "C 1.456 3.709 1.119", "Mo 1.456 0.418 2.684", "C 2.911 2.028 2.997", "Mo 1.456 2.517 4.563", "C 1.456 0.346 4.875", "Mo 2.911 0.835 6.444", "C 1.456 2.446 6.752", "Mo 2.911 2.935 8.316", "C 2.911 0.764 8.653", "Mo 1.456 1.253 10.237", "C 2.911 2.863 10.366", "Mo 1.456 -0.428 12.373", "C 2.911 1.182 12.600", "Mo 1.456 1.671 14.208", "C 1.456 -0.500 14.578", "Mo 2.911 -0.011 16.111", "C 1.456 1.599 16.417", "Mo 2.911 2.089 17.987", "C 2.911 -0.082 18.301", "Mo 1.456 0.407 19.866", "C 2.911 2.017 20.179", "Mo 1.456 2.506 21.745", "C 1.456 0.336 22.058"]}}, "free_path": {"highest_energy_mJ_per_m2": {"r2SCAN": 2362, "PBEsol": 2424, "RPBE": 2166, "LDA": 2508}, "agreement": "The methods agree on the sign. They span 342, or 14% of their mean size.", "its_share_of_the_vector": 0.4, "curve_r2SCAN": {"share_of_the_vector": [0.1, 0.2, 0.3, 0.4, 0.5, 0.6, 0.7, 0.8, 0.9], "energy_mJ_per_m2": [543, 1521, 2222, 2362, 2330, 2362, 2222, 1521, 543], "restoring_stress_GPa": [31.91, 31.46, 13.78, -0.87, 0.0, 0.87, -13.78, -31.46, -31.91], "expansion_along_the_normal_ang": [0.04, 0.12, 0.2, 0.23, 0.23, 0.23, 0.2, 0.12, 0.04], "move_to_the_side_ang": [0.01, 0.07, 0.22, 0.39, 0.43, 0.39, 0.22, 0.07, 0.01], "shortest_distance_across_the_plane_ang": ["C–Mo 2.08", "C–Mo 2.05", "C–Mo 2.04", "C–Mo 2.02", "C–Mo 2.01", "C–Mo 2.02", "C–Mo 2.04", "C–Mo 2.05", "C–Mo 2.08"]}, "at_the_highest_point_r2SCAN": {"on_the_coarser_mesh_mJ_per_m2": 2351, "nearest_inequivalent_atoms": [{"element": "C", "height_ang": -2.68, "neighbours_ang": "1 Mo at 2.173, 3 Mo at 2.215, 2 Mo at 2.219, 1 C at 2.633", "bader_charge_e": -1.3}, {"element": "Mo", "height_ang": -1.07, "neighbours_ang": "2 C at 2.142, 1 C at 2.212, 2 C at 2.219, 1 C at 2.558", "bader_charge_e": 1.38}, {"element": "C", "height_ang": -1.0, "neighbours_ang": "1 Mo at 2.020, 1 Mo at 2.032, 2 Mo at 2.142, 1 Mo at 2.212, 1 C at 2.633", "bader_charge_e": -1.31}, {"element": "Mo", "height_ang": 1.0, "neighbours_ang": "1 C at 2.020, 1 C at 2.162, 2 C at 2.187, 1 C at 2.199", "bader_charge_e": 1.27}, {"element": "C", "height_ang": 1.16, "neighbours_ang": "1 Mo at 2.162, 2 Mo at 2.187, 2 Mo at 2.268, 1 Mo at 2.558", "bader_charge_e": -1.36}, {"element": "Mo", "height_ang": 2.82, "neighbours_ang": "3 C at 2.203, 1 C at 2.206, 2 C at 2.268", "bader_charge_e": 1.27}], "cell_ang": [[2.911, 0.0, 0.0], [1.456, 3.781, 0.0], [0.291, -1.664, 22.774]], "atoms_ang": ["Mo 2.911 2.093 0.852", "C 2.911 -0.077 1.166", "Mo 1.456 0.411 2.732", "C 2.911 2.023 3.046", "Mo 1.456 2.510 4.611", "C 1.456 0.342 4.923", "Mo 2.911 0.830 6.492", "C 1.456 2.434 6.803", "Mo 2.911 2.932 8.362", "C 2.911 0.786 8.706", "Mo 1.456 1.240 10.318", "C 2.911 2.810 10.391", "Mo 1.747 -0.855 12.387", "C 3.203 0.769 12.547", "Mo 1.747 1.268 14.212", "C 1.747 -0.900 14.585", "Mo 3.203 -0.408 16.115", "C 1.747 1.200 16.417", "Mo 3.203 1.693 17.991", "C 3.203 -0.478 18.303", "Mo 1.747 0.011 19.869", "C 3.203 1.621 20.182", "Mo 1.747 2.111 21.748", "C 1.747 -0.060 22.060"]}}, "perfect_crystal_r2SCAN": {"space_group": "P-6m2 (187)", "unstrained_cell_to_which_the_indices_refer": {"a_ang": 2.912, "b_ang": 2.912, "c_ang": 2.817, "alpha": 90.0, "beta": 90.0, "gamma": 120.0}, "bulk_modulus_at_fixed_shape_and_sites_GPa": 365, "atoms": [{"element": "Mo", "neighbours_ang": "6 C at 2.193", "bader_charge_e": 1.34}, {"element": "C", "neighbours_ang": "6 Mo at 2.193", "bader_charge_e": -1.34}]}, "run_times": ["r²SCAN relaxation of the perfect crystal, in the DFT code (2 atoms): 25 s on 8 vCPUs (AMD EPYC).", "a search of paths of slip on the learned potential PET-MAD (14 atoms): 54 s on 16 vCPUs (Intel Xeon).", "r²SCAN single points of the perfect crystal, in the DFT code (24 atoms): 443 s on 8 vCPUs (AMD EPYC).", "r²SCAN relaxations and single points along a slip, in the DFT code, 3 runs (24 atoms): 451 to 2,555 s each on 16 vCPUs (AMD EPYC 9755, Intel Xeon).", "PBEsol search for the perfect crystal's volume, in the DFT code (2 atoms): 7 s on 8 vCPUs (AMD EPYC).", "PBEsol single points on r²SCAN's structures, in the DFT code (24 atoms): 327 s on 16 vCPUs (Intel Xeon).", "RPBE search for the perfect crystal's volume, in the DFT code (2 atoms): 6 s on 8 vCPUs (AMD EPYC).", "RPBE single points on r²SCAN's structures, in the DFT code (24 atoms): 499 s on 16 vCPUs (Intel Xeon).", "LDA search for the perfect crystal's volume, in the DFT code (2 atoms): 6 s on 8 vCPUs (AMD EPYC).", "LDA single points on r²SCAN's structures, in the DFT code (24 atoms): 492 s on 16 vCPUs (Intel Xeon)."]}